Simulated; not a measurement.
{"formula": "Y6OsCl10", "space_group": "P-1", "property": "Bader charges", "method": {"name": "r²SCAN+rVV10, with Bader's analysis of the density", "program": "our DFT code", "known_error": "In our tests on over 100 crystals, our DFT code's and VASP's mean charges of an element differed by 0.01 e in the median, and by about 0.3 e at most, in perchlorates, where our DFT code's match a calculation with all the electrons."}, "notes": ["Sites are numbered by element in the order of the structure's list, and are given only where an element's atoms differ by 0.05 e or more.", "A Bader charge is not an oxidation state: in a salt it's usually smaller, and in an alloy it also counts how the atoms share the space.", "Our own script averages the atoms' charges, and gives any maximum of the density on a bond between two like atoms of a non-metal or metalloid to those atoms.", "The values leave out spin–orbit coupling.", "The remaining notes are on the crystal's structure and ground state.", "r²SCAN+rVV10 can choose the wrong magnetic order, or give one to a crystal that really has none."], "caution": "The crystal's structure or ground state is in some doubt; see the notes after the results.", "structure": {"cell": {"a": 7.041, "b": 8.76, "c": 8.717, "alpha": 110.33, "beta": 96.9, "gamma": 107.64}, "sites": [["Y", "2i", 0.0189, 0.6825, 0.8909], ["Y", "2i", 0.1338, 0.0503, 0.7487], ["Y", "2i", 0.3857, 0.1524, 0.2007], ["Os", "1a", 0, 0, 0], ["Cl", "2i", 0.0971, 0.3733, 0.8344], ["Cl", "2i", 0.1917, 0.7318, 0.6345], ["Cl", "2i", 0.2577, 0.0814, 0.4612], ["Cl", "2i", 0.375, 0.4726, 0.2872], ["Cl", "2i", 0.4477, 0.8223, 0.0773]], "relaxed_in": "r²SCAN+rVV10", "starting_structure": "a guess, made by putting other elements into another crystal's structure, and relaxing or resizing it with learned potentials"}, "values": {"mean_charges_e": {"Y": 1.83, "Os": -2.99, "Cl": -0.8}, "charges_of_unlike_sites_e": {"Y1": 1.85, "Y2": 1.79, "Y3": 1.86, "Cl1": -0.81, "Cl2": -0.8, "Cl3": -0.8, "Cl4": -0.77, "Cl5": -0.83}, "mean_basin_volumes_Å3": {"Y": 15.8, "Os": 36.3, "Cl": 32.8}}, "ground_state": {"method": "r²SCAN+rVV10", "program": "our DFT code", "energy_above_hull_meV_per_atom": 36, "magnetic_order": "ferromagnetic", "kind_of_order_is_decided_in_this_method": false}, "notes_on_the_results": {"notes": ["The remaining notes are on the crystal's structure and ground state.", "The magnetic order is undecided, since a rougher run with opposed spins, which are slight within the atomic spheres, ended near or below parallel spins and wasn't followed up.", "In r²SCAN+rVV10, a gap as narrow as this crystal's is often half the real one, or less."]}, "run_times": {"this_property": ["Our DFT code, r²SCAN+rVV10 single point with Bader charges (17 atoms, 96 k-points, spin-polarised): 1.7 min on 16 vCPUs (Intel Xeon)."]}}